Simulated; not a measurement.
{"material": "I4/mmm TiH₂(101) on I4₁/a BaAu₂O₄(100)", "family": "metals on semiconductors and insulators", "design": {"substrate": "BaAu2O4", "film": "TiH2", "fit": 1}, "method": "One abrupt interface between two stoichiometric slabs in vacuum, at 0 K, with the film strained to the substrate. Indices are on the axes of each space group's standard setting. Each crystal was relaxed beforehand in r²SCAN+rVV10 in VASP. The learned potential PET-MAD ranked its faces and endings, and with D3 chose the arrangement, and but for magnetic metals and some other magnets set the film's thinning and inner displacements and each slab's far face, which DFT holds as they are. r²SCAN+rVV10 in our DFT code (PAW, 480 eV, dipole correction) relaxed up to 6 Å on each side of the interface, and the same atoms of each slab alone, for up to three pairs of endings. The values are those of the pair with the highest work of separation less the cost of its two cuts, which is the potential's less what the bare slabs gain in DFT. Band edges are those of the unstrained bulk crystals in HSE06, plus any spin–orbit shift from r²SCAN in VASP, lined up by the atoms' potentials in each slab's middle, and followed to the interface along any field there.", "check_against_measurements": {"summary": "The barriers were compared with published measurements on 249 pairs, whatever face was measured and with a pair's two barriers related by its measured gap, and were 0.45 eV off for electrons and 0.53 for holes (root mean square), with the largest misses on wide gaps. Their differences between two substrates under one metal beat predicting none, though for electrons only narrowly without the gaps of over 5 eV, but those between two metals on one substrate didn't: they were 0.44 eV off against 0.38, though 70% of those measured at 0.2 eV or more had the right sign. The works were compared with those of 62 pairs, mostly from liquid drops on ceramics or glass and then raised by 28% (the median by which the solid metals' calculated surface energies exceed their liquids' measured surface tensions), and were 0.76 J/m² too high on average, most of all on nitrides, SiC and diamond, and their differences were worse than predicting none (1.04 against 0.54 J/m²). The dipole is unchecked. Where two metals' barriers were calculated to differ by 0.65 eV or more, the measured difference was typically a third of that, so a ranking of metals is the calculation's, and may not hold in real contacts. The 25 electron barriers that were calculated at 0.6 eV or less, with 1.5 eV or more for holes, were 0.5 eV too low on average. About a fifth of the library was added after this comparison: most of its magnets, ordered alloys and semimetals, every crystal of over 24 atoms, and those with Pr, Nd or a noble gas. Eleven electron barriers with those metals, seven of them Cr's, were then 0.77 eV off, or 0.43 without Cr on BN, which was 2.2 eV too low. Three more were stopped unfinished.", "properties": {"electron barrier": {"bar": "missed, with an error in a change of substrate of 0.63 eV, against a bar of 0.40 and 1.31 for predicting no change", "least_change_taken_as_resolved": "0.65 eV"}, "hole barrier": {"bar": "missed, with an error in a change of substrate of 0.80 eV, against a bar of 0.40 and 1.71 for predicting no change", "least_change_taken_as_resolved": "0.8 eV"}}, "failed": {"a barrier's change between two metals on one substrate": "an error of 0.44 eV, against a bar of 0.40 and 0.38 for predicting no change", "work of separation": "an error in a change of 1.04 J/m², against a bar of 0.45 and 0.54 for predicting no change"}}, "known_limit": "Against measurements of liquid metals on crystals with a gap, this method's works of separation did worse than predicting no change. They are those of ideal, clean faces, and can be many times the measured ones, above all on diamond, SiC and nitrides. Our DFT code often warns that a k-mesh, which is shifted off Γ, lacks the crystal's symmetry. For 107 bulk crystals with that warning, the HSE06 gaps were within 0.1 eV of VASP's. Its effect on the slabs is untested.", "warnings": ["Nothing tests how far the two crystals would react in time, or whether this interface could be grown. Other faces, endings or oxygen contents can give very different values."], "caution": "Some of these results are doubtful; see the notes after them.", "substrate": {"formula": "BaAu2O4", "space_group": "I4_1/a", "lattice_lengths_A": [6.426, 6.426, 10.284], "face": "(100)", "cells_in_the_ending": 1, "outer_planes_before_relaxing": "AuO₂, O₂ at 0.8 Å, Ba₂Au₂ at 1.7 Å, O₂ at 2.7 Å (the cut goes through a plane of Au₂O₄, and leaves it partly filled, with AuO₂)", "on_the_relaxed_bare_face": "each element's outermost atom lies at a depth of 0.0 Å for Au, 0.0 Å for O and 1.3 Å for Ba", "hse06_gap_eV": 3.01, "r2scan_rvv10_gap_without_spin_orbit_coupling_eV": 1.83, "spin_orbit_coupling_included": true, "bare_ionisation_energy_eV": 6.91, "bare_electron_affinity_eV": 3.9}, "film": {"formula": "TiH2", "space_group": "I4/mmm", "lattice_lengths_A": [3.194, 3.194, 4.168], "face": "(101)", "cells_in_the_ending": 1, "outer_planes_before_relaxing": "H, Ti at 0.6 Å, H at 1.3 Å, H at 2.5 Å", "on_the_relaxed_bare_face": "each element's outermost atom lies at a depth of 0.0 Å for H and 0.9 Å for Ti", "note": "The lattice lengths are the unstrained crystal's, and the bare levels the strained film's.", "bare_work_function_eV": 4.2}, "fit": "8 cells of TiH₂(101) on 1 of BaAu₂O₄(100), with [010] along [010], in 66.1 Å² and 180 atoms; the film is strained by +0.6% and −2.1% in the plane and +0.6% along its normal", "values": {"electron_barrier_eV": 1.1, "hole_barrier_eV": 1.91, "work_of_separation_J_per_m2": 4.3, "shortest_distance_across_A": 1.95, "interface_dipole_eV": -0.81}, "standard_errors": {"work_of_separation_J_per_m2": 0.1, "electron_barrier_eV": 0.26, "hole_barrier_eV": 0.26, "interface_dipole_eV": 0.46, "shortest_distance_across_A": 0.02}, "definitions": {"electron_barrier_eV": "The substrate's conduction edge less the Fermi level.", "hole_barrier_eV": "The Fermi level less the substrate's valence edge.", "work_of_separation_J_per_m2": "The energy to part the interface into two relaxed slabs, with the film still strained.", "shortest_distance_across_A": "The shortest distance between an atom of the substrate and one of the film.", "interface_dipole_eV": "How far joining raises the film's levels against the substrate's, from where a common vacuum level puts them.", "standard_errors": "Rough allowances for tied endings, a field in a slab, charge in r²SCAN's bands or a semimetal's gap on the k-mesh. They aren't statistical, and leave out the method's own error."}, "search": ["the learned potential PET-MAD, with D3's dispersion, relaxed 48 placings of 3 pairs of endings, and has a work of separation of 4.33 J/m² for this one", "BaAu₂O₄ ends, before relaxing and in one cell of its face, in AuO₂, O₂ at 0.8 Å, Ba₂Au₂ at 1.7 Å, O₂ at 2.7 Å (the cut goes through a plane of Au₂O₄, and leaves it partly filled, with AuO₂)", "TiH₂ ends, before relaxing and in one cell of its face, in H, Ti at 0.6 Å, H at 1.3 Å, H at 2.5 Å"], "other_endings": ["in the same DFT with BaAu₂O₄ ending in another arrangement of the same planes, which ranks 0.22 J/m² behind: electron barrier 1.53 eV, hole barrier 1.48 eV, dipole −1.27 eV and work of separation 4.11 J/m², with a bare ionisation energy of 6.94 eV for BaAu₂O₄ and Ti–O nearest across (its joined cell's furthest atom, of O, moved 2.27 Å; less sure, for a field in a slab, states deep in a bare slab's gap, a rearranged joined cell and the start of a reaction or of mixing)", "in the same DFT with BaAu₂O₄ ending in O, AuO₂ at 0.7 Å, O at 1.3 Å, Ba₂Au₂ at 2.3 Å (the cut goes through a plane of O₂, and leaves it partly filled, with O), which ranks 0.27 J/m² behind: electron barrier 1.60 eV, hole barrier 1.41 eV, dipole −1.72 eV and work of separation 4.11 J/m², with a bare ionisation energy of 7.32 eV for BaAu₂O₄ and Ti–O nearest across (its joined cell's furthest atom, of O, moved 1.82 Å; less sure, for a field in a slab, states deep in a bare slab's gap, a rearranged joined cell, a rearranged bare slab and the start of a reaction or of mixing)", "another pair of endings ties with the first, in this ranking or in the potential's alone, so its values could have come first"], "bonding": "shortest distance across 1.95 Å (Ti–O, the film's atom first); contacts within 1.17 times their covalent radii and 0.7 Å of both atoms' shortest: Ti–O 18.2 per nm² at 1.95–2.35 Å, Ti–Au 4.5 per nm² at 2.71–2.80 Å", "structure": {"cell_A": [[6.426, 0.0, 0.0], [0.0, 10.284, 0.0], [0.0, 0.0, 43.2]], "symbols": "O O Au O O Ba Ba Au Au O O O O Au Au O O O O Ba Ba Au Au O O O O Au Au O O O O Ba Ba Au Au O O O O Au Au O O O O Ba Ba Au Au O O O O Au Au O O O O Ba Ba Au Au O O O O Au Au O O O O Ba Ba Au Au O O Au O O H Ti H H Ti H H Ti H H Ti H H Ti H H Ti H H Ti H H Ti H H Ti H H Ti H H Ti H H Ti H H Ti H H Ti H H Ti H H Ti H H Ti H H Ti H H Ti H H Ti H H Ti H H Ti H H Ti H H Ti H H Ti H H Ti H H Ti H H Ti H H Ti H H Ti H H Ti H H Ti H", "substrate_atoms": 84, "positions_from_the_learned_potential_A": [[4.45, 7.69, 6.87], [1.67, 10.25, 7.0], [6.34, 7.29, 6.97], [1.77, 7.36, 7.55], [4.47, 0.34, 7.6], [0.03, 1.73, 7.88], [3.27, 5.44, 8.36], [1.53, 9.11, 8.53], [4.47, 8.9, 8.49], [1.47, 0.51, 9.61], [4.62, 7.2, 9.6], [2.29, 3.1, 9.83], [5.47, 4.66, 9.84], [3.23, 1.34, 10.02], [6.41, 6.41, 10.05], [4.17, 9.87, 10.22], [0.97, 8.14, 10.24], [4.98, 2.15, 10.54], [1.74, 5.59, 10.59], [3.17, 7.73, 11.68], [6.38, 0.01, 11.66], [4.84, 3.86, 11.57], [1.61, 3.85, 11.57], [4.71, 5.62, 12.56], [1.49, 2.09, 12.56], [5.48, 8.19, 13.1], [2.27, 9.8, 13.1], [0.0, 6.43, 13.21], [3.21, 1.29, 13.21], [0.95, 4.66, 13.33], [4.16, 3.05, 13.33], [1.72, 7.23, 13.87], [4.93, 0.48, 13.87], [6.43, 2.57, 14.82], [3.21, 5.14, 14.82], [1.61, 9.0, 14.82], [4.82, 9.0, 14.82], [1.49, 0.48, 15.77], [4.71, 7.23, 15.77], [2.27, 3.05, 16.31], [5.48, 4.66, 16.31], [3.21, 1.29, 16.43], [0.0, 6.43, 16.43], [4.16, 9.8, 16.54], [0.95, 8.19, 16.54], [4.93, 2.09, 17.09], [1.72, 5.62, 17.09], [3.21, 7.71, 18.03], [0.0, 0.0, 18.03], [4.82, 3.86, 18.03], [1.61, 3.86, 18.03], [4.71, 5.62, 18.98], [1.49, 2.09, 18.98], [5.48, 8.19, 19.53], [2.27, 9.8, 19.53], [0.0, 6.43, 19.64], [3.21, 1.29, 19.64], [0.95, 4.66, 19.75], [4.16, 3.05, 19.75], [1.72, 7.23, 20.3], [4.93, 0.48, 20.3], [6.42, 2.61, 21.31], [3.2, 5.06, 21.21], [1.59, 9.01, 21.22], [4.79, 8.98, 21.22], [1.46, 0.47, 22.22], [4.64, 7.21, 22.13], [2.25, 2.92, 22.98], [5.5, 4.68, 22.7], [3.2, 1.17, 22.96], [6.42, 6.46, 22.74], [4.14, 9.68, 23.01], [0.88, 8.25, 22.95], [4.91, 1.88, 23.66], [1.72, 5.68, 23.3], [3.09, 7.51, 24.26], [6.41, 10.26, 24.31], [5.48, 4.67, 24.69], [2.32, 3.95, 24.71], [1.22, 7.62, 26.59], [2.45, 4.95, 26.56], [4.22, 2.27, 25.75], [4.01, 7.46, 26.72], [5.61, 4.88, 26.69], [4.13, 7.11, 36.33], [4.13, 8.86, 35.53], [4.13, 5.49, 34.92], [4.13, 8.93, 33.68], [4.13, 5.56, 33.01], [4.13, 7.34, 32.37], [4.12, 5.62, 31.11], [4.13, 7.41, 30.51], [4.16, 9.18, 29.82], [4.14, 7.44, 28.76], [2.47, 6.6, 27.74], [4.09, 5.77, 28.27], [4.13, 1.97, 36.33], [4.13, 3.71, 35.53], [4.13, 0.35, 34.92], [4.13, 3.79, 33.68], [4.13, 0.42, 33.01], [4.13, 2.2, 32.37], [4.14, 0.5, 31.11], [4.12, 2.26, 30.42], [4.09, 4.02, 29.73], [4.15, 2.27, 28.51], [2.63, 1.27, 27.72], [4.32, 0.5, 27.23], [5.73, 4.54, 36.33], [5.74, 6.28, 35.53], [5.73, 2.92, 34.92], [5.74, 6.36, 33.68], [5.73, 2.99, 33.01], [5.74, 4.77, 32.37], [5.73, 3.03, 31.1], [5.73, 4.8, 30.47], [5.74, 6.58, 29.77], [5.7, 4.72, 28.68], [4.03, 4.05, 27.72], [0.33, 2.54, 26.67], [0.91, 7.11, 36.33], [0.92, 8.86, 35.53], [0.91, 5.49, 34.92], [0.92, 8.93, 33.68], [0.91, 5.56, 33.01], [0.92, 7.34, 32.37], [0.9, 5.63, 31.11], [0.92, 7.42, 30.48], [0.93, 9.18, 29.79], [0.88, 7.44, 28.69], [5.63, 6.62, 27.74], [0.82, 5.8, 28.08], [5.73, 9.68, 36.33], [5.74, 1.14, 35.53], [5.73, 8.06, 34.92], [5.74, 1.22, 33.68], [5.73, 8.13, 33.01], [5.74, 9.91, 32.37], [5.74, 8.21, 31.11], [5.76, 9.99, 30.48], [5.73, 1.45, 29.76], [5.79, 9.98, 28.58], [4.15, 9.06, 27.9], [5.77, 8.51, 27.34], [0.91, 1.97, 36.33], [0.92, 3.71, 35.53], [0.91, 0.35, 34.92], [0.92, 3.79, 33.68], [0.91, 0.42, 33.01], [0.92, 2.2, 32.37], [0.93, 0.51, 31.11], [0.92, 2.26, 30.41], [0.91, 4.02, 29.72], [0.93, 2.24, 28.54], [5.78, 1.47, 27.86], [0.82, 0.52, 27.1], [2.52, 4.54, 36.33], [2.52, 6.28, 35.53], [2.52, 2.92, 34.92], [2.52, 6.36, 33.68], [2.52, 2.99, 33.01], [2.52, 4.77, 32.37], [2.52, 3.03, 31.1], [2.5, 4.81, 30.48], [2.52, 6.58, 29.77], [2.45, 4.79, 28.67], [0.85, 4.06, 27.7], [2.44, 3.04, 27.58], [2.52, 9.68, 36.33], [2.52, 1.14, 35.53], [2.52, 8.06, 34.92], [2.52, 1.22, 33.68], [2.52, 8.13, 33.01], [2.52, 9.91, 32.37], [2.53, 8.22, 31.11], [2.54, 9.99, 30.48], [2.54, 1.44, 29.68], [2.55, 9.89, 28.65], [0.98, 9.06, 27.82], [2.61, 9.79, 26.79]], "relaxed_positions_A": [[4.45, 7.69, 6.87], [1.67, 10.25, 7.0], [6.34, 7.29, 6.97], [1.77, 7.36, 7.55], [4.47, 0.34, 7.6], [0.03, 1.73, 7.88], [3.27, 5.44, 8.36], [1.53, 9.11, 8.53], [4.47, 8.9, 8.49], [1.47, 0.51, 9.61], [4.62, 7.2, 9.6], [2.29, 3.1, 9.83], [5.47, 4.66, 9.84], [3.23, 1.34, 10.02], [6.41, 6.41, 10.05], [4.17, 9.87, 10.22], [0.97, 8.14, 10.24], [4.98, 2.15, 10.54], [1.74, 5.59, 10.59], [3.17, 7.73, 11.68], [6.38, 0.01, 11.66], [4.84, 3.86, 11.57], [1.61, 3.85, 11.57], [4.71, 5.62, 12.56], [1.49, 2.09, 12.56], [5.48, 8.19, 13.1], [2.27, 9.8, 13.1], [0.0, 6.43, 13.21], [3.21, 1.29, 13.21], [0.95, 4.66, 13.33], [4.16, 3.05, 13.33], [1.72, 7.23, 13.87], [4.93, 0.48, 13.87], [6.43, 2.57, 14.82], [3.21, 5.14, 14.82], [1.61, 9.0, 14.82], [4.82, 9.0, 14.82], [1.49, 0.48, 15.77], [4.71, 7.23, 15.77], [2.27, 3.05, 16.31], [5.48, 4.66, 16.31], [3.21, 1.29, 16.43], [0.0, 6.43, 16.43], [4.16, 9.8, 16.54], [0.95, 8.19, 16.54], [4.93, 2.09, 17.09], [1.72, 5.62, 17.09], [3.21, 7.71, 18.03], [0.0, 0.0, 18.03], [4.82, 3.86, 18.03], [1.61, 3.86, 18.03], [4.71, 5.62, 18.98], [1.49, 2.09, 18.98], [5.48, 8.19, 19.53], [2.27, 9.8, 19.53], [0.0, 6.43, 19.64], [3.21, 1.29, 19.64], [0.95, 4.66, 19.75], [4.16, 3.05, 19.75], [1.72, 7.23, 20.3], [4.93, 0.48, 20.3], [6.41, 2.63, 21.28], [3.2, 5.06, 21.23], [1.58, 9.02, 21.21], [4.77, 8.98, 21.22], [1.44, 0.49, 22.17], [4.62, 7.22, 22.14], [2.22, 2.95, 22.94], [5.51, 4.7, 22.72], [3.18, 1.2, 22.91], [6.41, 6.49, 22.74], [4.11, 9.71, 22.98], [0.85, 8.28, 22.94], [4.87, 1.92, 23.62], [1.71, 5.72, 23.3], [3.06, 7.55, 24.25], [6.39, 10.33, 24.25], [5.51, 4.66, 24.71], [2.32, 3.96, 24.69], [1.16, 7.54, 26.65], [2.47, 4.97, 26.55], [4.21, 2.26, 25.71], [4.0, 7.45, 26.73], [5.67, 4.92, 26.72], [4.14, 7.03, 36.36], [4.14, 8.77, 35.56], [4.14, 5.4, 34.96], [4.14, 8.84, 33.72], [4.14, 5.47, 33.05], [4.14, 7.25, 32.41], [4.14, 5.58, 31.11], [4.15, 7.39, 30.52], [4.16, 9.15, 29.83], [4.26, 7.46, 28.77], [2.49, 6.6, 27.73], [4.23, 5.73, 28.37], [4.14, 1.88, 36.36], [4.14, 3.63, 35.56], [4.14, 0.26, 34.96], [4.14, 3.7, 33.72], [4.14, 0.33, 33.05], [4.14, 2.11, 32.41], [4.15, 0.46, 31.14], [4.11, 2.22, 30.47], [4.1, 3.98, 29.72], [4.09, 2.22, 28.54], [2.61, 1.25, 27.78], [4.31, 0.52, 27.24], [5.74, 4.46, 36.36], [5.74, 6.2, 35.56], [5.74, 2.83, 34.96], [5.74, 6.27, 33.72], [5.74, 2.9, 33.05], [5.74, 4.68, 32.41], [5.74, 3.02, 31.11], [5.73, 4.78, 30.42], [5.75, 6.55, 29.75], [5.69, 3.32, 28.38], [4.05, 4.07, 27.72], [0.36, 2.51, 26.65], [0.92, 7.03, 36.36], [0.92, 8.77, 35.56], [0.92, 5.4, 34.96], [0.92, 8.84, 33.72], [0.92, 5.47, 33.05], [0.93, 7.25, 32.41], [0.9, 5.58, 31.11], [0.92, 7.39, 30.5], [0.94, 9.15, 29.81], [0.88, 7.44, 28.72], [5.7, 6.64, 27.72], [0.8, 5.73, 28.27], [5.74, 9.6, 36.36], [5.74, 1.06, 35.56], [5.74, 7.97, 34.96], [5.74, 1.13, 33.72], [5.74, 8.04, 33.05], [5.74, 9.82, 32.41], [5.75, 8.18, 31.14], [5.77, 9.97, 30.5], [5.74, 1.44, 29.79], [5.78, 10.0, 28.6], [4.18, 9.07, 27.9], [5.77, 8.63, 27.22], [0.92, 1.88, 36.36], [0.92, 3.63, 35.56], [0.92, 0.26, 34.96], [0.92, 3.7, 33.72], [0.92, 0.33, 33.05], [0.93, 2.11, 32.41], [0.94, 0.46, 31.14], [0.93, 2.22, 30.46], [0.92, 3.98, 29.71], [1.0, 2.19, 28.55], [5.78, 1.54, 27.88], [0.82, 0.53, 27.13], [2.53, 4.46, 36.36], [2.53, 6.2, 35.56], [2.53, 2.83, 34.96], [2.53, 6.27, 33.72], [2.53, 2.9, 33.05], [2.53, 4.68, 32.41], [2.52, 3.01, 31.12], [2.51, 4.79, 30.48], [2.53, 6.56, 29.78], [2.51, 4.75, 28.66], [0.87, 4.05, 27.7], [2.46, 3.04, 27.55], [2.53, 9.6, 36.36], [2.53, 1.06, 35.56], [2.53, 7.97, 34.96], [2.53, 1.13, 33.72], [2.53, 8.04, 33.05], [2.53, 9.82, 32.41], [2.54, 8.17, 31.14], [2.55, 9.97, 30.5], [2.53, 1.4, 29.73], [2.55, 9.88, 28.67], [0.95, 9.08, 27.86], [2.6, 9.78, 26.84]], "largest_force_eV_per_A": 0.085}, "notes_on_the_results": {"warnings": ["The slab of BaAu₂O₄ carries a field, by which its levels are put 0.61 eV lower at the interface than in its middle. The values are less sure for that.", "Alone, the slab of BaAu₂O₄ has states deep in its gap, as a face that isn't fully reconstructed does. Its bare levels, the dipole and the work may therefore be far from a real surface's, and so may the line-up where the crystals hardly bond.", "The joined cell has rearranged, moving an atom of O in BaAu₂O₄ by 4.2 Å and an atom of H in TiH₂ by 1.6 Å, and another search could end elsewhere.", "The crystals have begun to react or mix, and the values include that. These atoms have lost at least half of their shortest bonds to their own crystal, and are bonded to the other: 2 Au of BaAu₂O₄ (from O to Ti) and 4 O of BaAu₂O₄ (from Au to Ti).", "Alone, the slab of BaAu₂O₄ has rearranged, moving an atom of O by 1.2 Å. Its bare levels are that slab's, and the work is measured against it."]}, "run_times": ["structure search with the learned potential PET-MAD and D3 (180 atoms): 677 s on 16 vCPUs (AMD EPYC).", "r²SCAN+rVV10 potentials and edges of a bulk crystal in our DFT code (14 atoms): 7 s on 16 vCPUs (AMD EPYC).", "HSE06 band edges of a bulk crystal in our DFT code (14 atoms): 18 s on 16 vCPUs (Intel Xeon).", "r²SCAN+rVV10 relaxation of a slab in our DFT code, 7 runs (84 to 180 atoms): 99 to 1,976 s each on 16 vCPUs (AMD EPYC, Intel Xeon).", "r²SCAN+rVV10 single point of a slab in our DFT code, 7 runs (84 to 180 atoms): 58 to 613 s each on 16 vCPUs (Intel Xeon)."]}